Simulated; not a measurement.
{"formula": "Ta4MnNi", "space_group": "I422", "property": "orbital make-up of the electronic states", "method": {"name": "r²SCAN, with Löwdin's projections of the states", "program": "our DFT code", "known_error": "In our tests on 61 crystals, our DFT code and VASP agreed within 0.05 eV on a centre and 1 point on a share nine times in ten, but another choice of orbitals often changes a share by 10 to 60% of itself, and typically moves a centre by 0.1 eV, or by 0.3 for an early metal's d and 0.7 for a metal's p."}, "notes": ["Our DFT code projects the states on free atoms' orbitals, made orthogonal by Löwdin's method, and our own script averages over energy, so counts and shares are approximate.", "A shell's centre is the mean energy of the middle 80% of its filled states, over all its element's atoms, and its marks are the means around their 10% and 90% points. Its count includes its share of the bonds, so a formally empty shell has one too.", "Energies are from the Fermi level, and states are counted down to −12 eV, or −17 for Ta 5d. A shell may have gaps between its marks, so its centre is a mean and needn't be a level. Weight in a distant band can pull a mark far out, and the centre too.", "Densities of states are of both spins, and are converged to about 5%, except beside narrow peaks and in dips. Those at the Fermi level are averaged over about 0.1 eV, so beside a steep edge they take in its tail.", "The rest of the states lies in shells that aren't named, such as most elements' outer s, or in no orbital, as between the atoms. Most metals' empty p shells aren't projected on, so their neighbours' counts and shares take in part of that weight.", "These states are calculated without spin–orbit coupling, which would split Ta 5d.", "The remaining notes are on the crystal's structure and ground state.", "r²SCAN can give a metal moments that are too large, or that the real one lacks, and can choose the wrong order."], "values": {"filled_shells": {"Ta 5d": {"electrons_per_atom": 4.0, "centre_eV": -2.12, "lower_mark_eV": -4.4, "upper_mark_eV": -0.4}, "Mn 3d": {"electrons_per_atom": 5.8, "centre_eV": -2.31, "lower_mark_eV": -4.1, "upper_mark_eV": -0.6}, "Ni 3d": {"electrons_per_atom": 8.7, "centre_eV": -2.81, "lower_mark_eV": -4.0, "upper_mark_eV": -1.3}}, "states_at_the_fermi_level_per_eV_per_atom": 0.78, "mean_states_per_eV_per_atom_in_ranges_from_the_fermi_level": {"−1.5 to 0 eV": 1.13, "−0.3 to 0 eV": 1.02, "0 to 0.3 eV": 0.9, "0 to 1.5 eV": 0.82}, "shares_at_the_fermi_level_percent": {"Ta 5d": 62, "Mn 3d": 16, "Ni 3d": 9, "the rest": 14}, "states_at_the_fermi_level_per_eV_per_atom_of_its_element": {"Ta 5d": 0.72, "Mn 3d": 0.73, "Ni 3d": 0.4}}, "structure": {"cell": {"a": 6.201, "c": 4.936}, "sites": [["Ta", "8j", 0.1603, 0.6603, 0.25], ["Mn", "2a", 0, 0, 0], ["Ni", "2b", 0, 0, 0.5]], "relaxed_in": "r²SCAN", "starting_structure": "a guess, made by putting other elements into another crystal's structure, and relaxing or resizing it with learned potentials"}, "ground_state": {"method": "r²SCAN", "program": "our DFT code", "energy_above_hull_meV_per_atom": 83, "magnetic_order": "ferromagnetic"}, "notes_on_the_results": {"notes": ["Within 1.5 eV of the Fermi level the density of states, per eV and atom and averaged over about 0.1 eV, is highest (1.40) at the lower end of that range. Within 1.5 eV of the Fermi level it is lowest (0.71) at +0.75 eV."]}, "run_times": {"this_property": ["Our DFT code, r²SCAN single point with density of states (6 atoms, 9×9×9 k-mesh, 17×17×17 k-mesh for the density of states, spin-polarised): 59 s on 16 vCPUs (AMD EPYC)."]}}